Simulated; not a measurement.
{"formula": "Hf2Ta3Ru", "space_group": "P6_3/mmc", "property": "orbital make-up of the electronic states", "method": {"name": "r²SCAN, with Löwdin's projections of the states", "program": "our DFT code", "known_error": "In our tests on 61 crystals, our DFT code and VASP agreed within 0.05 eV on a centre and 1 point on a share nine times in ten, but another choice of orbitals often changes a share by 10 to 60% of itself, and typically moves a centre by 0.1 eV, or by 0.3 for an early metal's d and 0.7 for a metal's p."}, "notes": ["Our DFT code projects the states on free atoms' orbitals, made orthogonal by Löwdin's method, and our own script averages over energy, so counts and shares are approximate.", "A shell's centre is the mean energy of the middle 80% of its filled states, over all its element's atoms, and its marks are the means around their 10% and 90% points. Its count includes its share of the bonds, so a formally empty shell has one too.", "Energies are from the Fermi level, and states are counted down to −12 eV, or −17 for Hf 5d and Ta 5d. A shell may have gaps between its marks, so its centre is a mean and needn't be a level. Weight in a distant band can pull a mark far out, and the centre too.", "Densities of states are of both spins, and are converged to about 5%, except beside narrow peaks and in dips. Those at the Fermi level are averaged over about 0.1 eV, so beside a steep edge they take in its tail.", "The rest of the states lies in shells that aren't named, such as most elements' outer s, or in no orbital, as between the atoms. Most metals' empty p shells aren't projected on, so their neighbours' counts and shares take in part of that weight.", "These states are calculated without spin–orbit coupling, which would split Hf 5d and Ta 5d."], "values": {"filled_shells": {"Hf 5d": {"electrons_per_atom": 2.9, "centre_eV": -1.51, "lower_mark_eV": -3.9, "upper_mark_eV": -0.4}, "Ta 5d": {"electrons_per_atom": 4.0, "centre_eV": -1.94, "lower_mark_eV": -4.1, "upper_mark_eV": -0.5}, "Ru 4d": {"electrons_per_atom": 7.3, "centre_eV": -2.88, "lower_mark_eV": -4.3, "upper_mark_eV": -1.3}}, "states_at_the_fermi_level_per_eV_per_atom": 0.39, "mean_states_per_eV_per_atom_in_ranges_from_the_fermi_level": {"−1.5 to 0 eV": 1.18, "−0.3 to 0 eV": 0.67, "0 to 0.3 eV": 0.37, "0 to 1.5 eV": 0.71}, "shares_at_the_fermi_level_percent": {"Ta 5d": 51, "Hf 5d": 30, "Ru 4d": 6, "the rest": 12}, "states_at_the_fermi_level_per_eV_per_atom_of_its_element": {"Hf 5d": 0.36, "Ta 5d": 0.4, "Ru 4d": 0.15}}, "structure": {"cell": {"a": 5.574, "c": 8.438}, "sites": [["Hf", "4f", "1/3", "2/3", 0.0614], ["Ta", "6h", 0.8317, 0.6634, 0.25], ["Ru", "2a", 0, 0, 0]], "relaxed_in": "r²SCAN", "starting_structure": "a guess, made by putting other elements into another crystal's structure, and relaxing or resizing it with learned potentials"}, "ground_state": {"method": "r²SCAN", "program": "our DFT code", "energy_above_hull_meV_per_atom": 8, "magnetic_order": "none"}, "notes_on_the_results": {"notes": ["Within 1.5 eV of the Fermi level the density of states, per eV and atom and averaged over about 0.1 eV, is highest (1.80) at −0.75 eV. It stays above half of that from −1.38 to −0.23 eV. Within 1.5 eV of the Fermi level it is lowest (0.36) at +0.10 eV."]}, "run_times": {"this_property": ["Our DFT code, r²SCAN single point with density of states (12 atoms, 320 k-points, 1,568-point k-mesh for the density of states): 29 s on 16 vCPUs (Intel Xeon)."]}}